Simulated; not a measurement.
{"title": "P dissolved in CuAl₂, between its sites and at its vacancies", "series": ["Light impurities in CuAl₂, at Al vacancies", "Light impurities in CuAl₂, at Cu vacancies", "Light impurities in CuAl₂, between the sites", "P in intermetallic compounds, at vacancies", "P in intermetallic compounds, between the sites"], "method": "Plane-wave PAW DFT in VASP 6.6.1, in a neutral periodic cell of the ideal crystal, of fixed size, with no spin–orbit coupling. The supercells have no spin, though PBEsol tested the guest's main structures for a moment. The learned potentials PET-MAD-S 1.6 and PET-OMat-S 1.0 proposed structures and shaped the optimiser's steps, and give none of the values. r²SCAN relaxed them with quicker settings: a coarse 2×2×2 k-mesh, a smearing of 0.2 eV, a cutoff of 400 eV, and softer PAW datasets, some with fewer semicore shells. Those also gave the guest's force constants, by central differences with the host held still. Its final energies are single points at 500 eV, with the recommended or harder datasets, on a 5×5×5 mesh in the coarse mesh's density (Harris's energy), extrapolated from a smearing of 0.1 eV to none. For those each structure was given any symmetry that it had within 0.1 Å, and stretched to those datasets' lattice, which was relaxed at 800 eV. r²SCAN+rVV10, PBEsol and RPBE gave single points at those structures on the coarse mesh, stretched to each one's own lattice (for r²SCAN+rVV10 only to first order, by the pressure), and take r²SCAN's correction for the mesh and its force constants. Each relaxed its own gases and elements.", "search": "Each potential relaxed the guest from starts all over the crystal and within 2.8 Å of each vacancy, and shook the lowest forms. Forms with a neighbour of another element in the vacancy, and the guest at that neighbour's site, were also sought. r²SCAN screened the unlike low ones by single points, and relaxed the likeliest. A lower form can be missed, and the guest meets no other defect or guest. Twenty random cases were searched again, harder and from another seed but with the same potentials. They gave no lower interstitial, and one trap that was 0.04 eV lower. ", "definitions": "A solution energy is that of putting one guest atom in the crystal, in the lowest form found, and is positive where that costs energy. It's static unless it has the zero-point energies, of the guest and the gas alone. At a vacancy the guest may take the empty site or lie beside it, and the removed atom joins its own pure element (face-centred cubic Al; face-centred cubic Cu), so those energies are lower in a crystal that is poor in that element, and the sites are not for one equilibrium. A binding energy is that gained when an interstitial guest meets a vacancy that is already there. A solubility is the guests per host atom in equilibrium with 1 bar of each named gas, for an ideal gas and guests that don't meet. Above about −2 it only says how far the guest's activity must fall for the solution to be dilute, and any compound that the guest forms with the host would cap it. Values at a temperature count the guest's own harmonic vibrations and its equivalent places, but not the host's vibrations, expansion, melting or changes of phase, which can be worth a decade or two. A relaxation volume is the defect's swelling of the crystal at a fixed shape: the rise in the cell's pressure times its volume, over the bulk modulus for an even scaling of the perfect crystal. A free crystal's can differ much where the crystal is anisotropic or its atoms shift under pressure, and a small one even in sign. The strain energy is roughly what the even swelling would release, and hasn't been taken off.", "known_errors": "We found no sound measurement for this sort of guest and host, so these values are unchecked. In tests, a still finer mesh moved solution and binding energies by up to 0.07 eV (6%) in eight cases, harder datasets at 600 eV by up to 0.04 eV (1%) in six, and a self-consistent density moved five solution energies by up to 0.03 eV (1%). Seventeen metals' vacancies were within 3% of a second program's. The fine mesh's own correction can be 0.6 eV (20 to 60%), so the other methods, which borrow it, aren't wholly independent. The cell's size wasn't tested. Relaxation volumes come from the coarse mesh, and were up to 12% off for five interstitials, and probably about 20% for copper's vacancy, though one doubtful test gave 50%.", "host": {"name": "CuAl₂", "structure": "the θ phase", "space_group": "I4/mcm (140)", "r²SCAN lattice constants, Å": [5.994, 5.994, 4.793], "r²SCAN bulk modulus, under a uniform stretch with no relaxation, GPa": 113, "supercell": "96 sites, about 12 Å or more from their images", "formation energy, eV per atom": {"r²SCAN": -0.16, "r²SCAN+rVV10": -0.15, "PBEsol": -0.17, "RPBE": -0.15}, "r²SCAN mean Bader charges, e": {"Cu": -2.06, "Al": 1.03}}, "forms": {"as an interstitial": {"solution energy, eV": {"from P₂ gas": {"static": {"r²SCAN": 0.12, "r²SCAN+rVV10": -0.02, "PBEsol": -0.07, "RPBE": 0.17}, "with zero-point energies": {"r²SCAN": 0.15, "r²SCAN+rVV10": 0.02, "PBEsol": -0.03, "RPBE": 0.21}}, "from PH₃, leaving H₂": {"static": {"r²SCAN": 1.09, "r²SCAN+rVV10": 0.96, "PBEsol": 1.0, "RPBE": 0.98}, "with zero-point energies": {"r²SCAN": 0.91, "r²SCAN+rVV10": 0.78, "PBEsol": 0.83, "RPBE": 0.81}}}, "agreement": "r²SCAN, r²SCAN+rVV10, PBEsol and RPBE put the static solution energy from P₂ gas from -0.07 to 0.17 eV, a spread of 200% of r²SCAN's value, and differ on its sign.", "log₁₀ of the solubility in this form": {"under P₂": {"100 °C": {"r²SCAN": -7.0, "r²SCAN+rVV10": -5.1, "PBEsol": -4.1, "RPBE": -7.6}, "400 °C": {"r²SCAN": -5.9, "r²SCAN+rVV10": -4.8, "PBEsol": -4.2, "RPBE": -6.2}, "800 °C": {"r²SCAN": -5.2, "r²SCAN+rVV10": -4.6, "PBEsol": -4.2, "RPBE": -5.4}}, "under PH₃ and H₂": {"100 °C": {"r²SCAN": -13.3, "r²SCAN+rVV10": -11.5, "PBEsol": -11.8, "RPBE": -11.8}, "400 °C": {"r²SCAN": -6.9, "r²SCAN+rVV10": -5.9, "PBEsol": -6.0, "RPBE": -6.1}, "800 °C": {"r²SCAN": -3.8, "r²SCAN+rVV10": -3.1, "PBEsol": -3.2, "RPBE": -3.3}}}, "r²SCAN's lowest form": {"form": "The guest lies 1.81 Å from the nearest site, which is one of Al.", "guest's nearest atoms' distances, Å": {"Al": [2.29, 2.29, 2.29, 2.29]}, "guest's Bader charge, e": -2.09, "guest's Bader volume, Å³": 23.9, "quanta of the guest's vibrations, meV": [36, 36, 46], "relaxation volume, Å³": 23.8, "strain energy of the fixed cell, eV": 0.14, "atoms around the guest (x y z from it, Å)": "Al 1.28 -1.28 1.39; Al -1.28 1.28 1.39; Al -1.28 -1.28 -1.39; Al 1.28 1.28 -1.39; Cu 3.04 0.00 0.00; Cu -3.04 0.00 0.00; Cu 0.00 3.04 0.00; Cu 0.00 -3.04 0.00; Al 2.12 2.12 1.27; Al -2.12 -2.12 1.27; Al 2.12 -2.12 -1.27; Al -2.12 2.12 -1.27"}, "other low forms": [{"static energy over that form, eV": {"r²SCAN": 0.08, "r²SCAN+rVV10": 0.07, "PBEsol": 0.03, "RPBE": 0.06}, "in r²SCAN": {"form": "The guest lies 1.54 Å from the nearest site, which is one of Al. Site with no atom of its own within 0.7 Å: Al (1.5 Å from the guest). An atom of Al (2.2 Å from the guest) lies off the sites, or shares one.", "guest's nearest atoms' distances, Å": {"Al": [2.23, 2.31, 2.31, 2.52, 2.66], "Cu": [2.54, 2.54]}, "guest's Bader charge, e": -2.16, "guest's Bader volume, Å³": 23.5, "quanta of the guest's vibrations, meV": [21, 38, 50], "relaxation volume, Å³": 22.5, "strain energy of the fixed cell, eV": 0.13, "atoms around the guest (x y z from it, Å)": "Al -0.55 0.55 2.09; Al -0.82 -1.80 -1.20; Al 1.80 0.82 -1.20; Al 1.49 -1.49 1.38; Cu -2.49 -0.43 0.19; Cu 0.43 2.49 0.19; Al -1.69 1.69 -1.17; Al 2.56 1.66 1.44; Al -1.66 -2.56 1.44; Cu -2.58 -0.45 -2.28; Cu 0.45 2.58 -2.28"}}]}, "at the Al vacancy": {"lone vacancy's formation energy, eV": {"r²SCAN": 1.35, "r²SCAN+rVV10": 1.43, "PBEsol": 1.52, "RPBE": 1.31}, "solution energy, with the making of the vacancy, eV": {"from P₂ gas": {"static": {"r²SCAN": -0.4, "r²SCAN+rVV10": -0.56, "PBEsol": -0.66, "RPBE": -0.18}, "with zero-point energies": {"r²SCAN": -0.38, "r²SCAN+rVV10": -0.54, "PBEsol": -0.63, "RPBE": -0.16}}, "from PH₃, leaving H₂": {"static": {"r²SCAN": 0.58, "r²SCAN+rVV10": 0.41, "PBEsol": 0.41, "RPBE": 0.63}, "with zero-point energies": {"r²SCAN": 0.38, "r²SCAN+rVV10": 0.22, "PBEsol": 0.23, "RPBE": 0.44}}}, "binding energy, eV": {"static": {"r²SCAN": 1.87, "r²SCAN+rVV10": 1.97, "PBEsol": 2.11, "RPBE": 1.66}, "with zero-point energies": {"r²SCAN": 1.88, "r²SCAN+rVV10": 1.99, "PBEsol": 2.12, "RPBE": 1.67}}, "agreement": "r²SCAN, r²SCAN+rVV10, PBEsol and RPBE put the static binding energy from 1.66 to 2.11 eV, a spread of 24% of r²SCAN's value.", "log₁₀ of the vacancies per host atom that would trap half of the guests": {"100 °C": {"r²SCAN": -26.2, "r²SCAN+rVV10": -27.6, "PBEsol": -29.0, "RPBE": -23.2}, "400 °C": {"r²SCAN": -14.7, "r²SCAN+rVV10": -15.4, "PBEsol": -16.2, "RPBE": -13.0}, "800 °C": {"r²SCAN": -9.3, "r²SCAN+rVV10": -9.8, "PBEsol": -10.3, "RPBE": -8.3}}, "in r²SCAN": {"form": "The guest lies 0.89 Å from the nearest site, which is one of Al. Site with no atom of its own within 0.7 Å: Al (0.9 Å from the guest).", "guest's nearest atoms' distances, Å": {"Cu": [2.38, 2.38], "Al": [2.44, 2.46, 2.46, 2.66]}, "guest's Bader charge, e": -1.7, "guest's Bader volume, Å³": 23.1, "quanta of the guest's vibrations, meV": [26, 31, 35], "relaxation volume, Å³": 2.9, "strain energy of the fixed cell, eV": 0.0, "atoms around the guest (x y z from it, Å)": "Cu 2.26 0.64 -0.40; Cu -0.64 -2.26 -0.40; Al -1.62 1.62 0.84; Al -1.70 -0.33 -1.75; Al 0.33 1.70 -1.75; Al 1.45 -1.45 -1.70; Cu -0.68 -2.35 2.00; Cu 2.35 0.68 2.00; Al 1.42 2.76 0.82; Al -2.76 -1.42 0.82"}}, "at the Cu vacancy": {"lone vacancy's formation energy, eV": {"r²SCAN": 1.16, "r²SCAN+rVV10": 1.17, "PBEsol": 1.15, "RPBE": 1.02}, "solution energy, with the making of the vacancy, eV": {"from P₂ gas": {"static": {"r²SCAN": 0.07, "r²SCAN+rVV10": -0.14, "PBEsol": -0.4, "RPBE": 0.11}, "with zero-point energies": {"r²SCAN": 0.08, "r²SCAN+rVV10": -0.12, "PBEsol": -0.39, "RPBE": 0.12}}, "from PH₃, leaving H₂": {"static": {"r²SCAN": 1.04, "r²SCAN+rVV10": 0.84, "PBEsol": 0.67, "RPBE": 0.91}, "with zero-point energies": {"r²SCAN": 0.84, "r²SCAN+rVV10": 0.64, "PBEsol": 0.47, "RPBE": 0.72}}}, "binding energy, eV": {"static": {"r²SCAN": 1.21, "r²SCAN+rVV10": 1.29, "PBEsol": 1.49, "RPBE": 1.08}, "with zero-point energies": {"r²SCAN": 1.23, "r²SCAN+rVV10": 1.31, "PBEsol": 1.51, "RPBE": 1.1}}, "agreement": "r²SCAN, r²SCAN+rVV10, PBEsol and RPBE put the static binding energy from 1.08 to 1.49 eV, a spread of 34% of r²SCAN's value.", "log₁₀ of the vacancies per host atom that would trap half of the guests": {"100 °C": {"r²SCAN": -17.3, "r²SCAN+rVV10": -18.3, "PBEsol": -20.7, "RPBE": -15.4}, "400 °C": {"r²SCAN": -9.8, "r²SCAN+rVV10": -10.3, "PBEsol": -11.6, "RPBE": -8.7}, "800 °C": {"r²SCAN": -6.3, "r²SCAN+rVV10": -6.6, "PBEsol": -7.4, "RPBE": -5.6}}, "in r²SCAN": {"form": "The guest is on a site of Cu, 0.0 Å from its centre.", "guest's nearest atoms' distances, Å": {"Cu": [2.36, 2.36], "Al": [2.65, 2.65, 2.65, 2.65, 2.65, 2.65, 2.65, 2.65]}, "guest's Bader charge, e": -2.1, "guest's Bader volume, Å³": 23.5, "quanta of the guest's vibrations, meV": [20, 20, 32], "relaxation volume, Å³": 4.0, "strain energy of the fixed cell, eV": 0.0, "atoms around the guest (x y z from it, Å)": "Cu 0.00 0.00 2.36; Cu 0.00 0.00 -2.36; Al 0.97 2.13 -1.25; Al 2.13 -0.97 -1.25; Al -2.13 0.97 -1.25; Al -0.97 -2.13 -1.25; Al -0.97 2.13 1.25; Al 0.97 -2.13 1.25; Al 2.13 0.97 1.25; Al -2.13 -0.97 1.25"}}}, "run_times": ["a perfect crystal, relaxed in r²SCAN in VASP, 4 runs (1 to 6 atoms): 50 to 1,471 s each on 32 vCPUs (AMD EPYC, Intel Xeon).", "a perfect crystal, relaxed in PBEsol in VASP, 3 runs (1 to 6 atoms): 27 to 657 s each on 32 vCPUs (AMD EPYC).", "a perfect crystal, relaxed in RPBE in VASP, 3 runs (1 to 6 atoms): 27 to 984 s each on 32 vCPUs (AMD EPYC, Intel Xeon).", "a perfect crystal, relaxed in r²SCAN+rVV10 in VASP, 3 runs (1 to 6 atoms): 52 to 1,586 s each on 32 vCPUs (AMD EPYC, Intel Xeon).", "a reference gas, relaxed in r²SCAN in VASP, with its vibrations, 3 runs (2 to 4 atoms): 186 to 377 s each on 16 vCPUs (AMD EPYC).", "a reference gas, relaxed in PBEsol in VASP, with its vibrations, 3 runs (2 to 4 atoms): 65 to 195 s each on 16 vCPUs (AMD EPYC, Intel Xeon).", "a reference gas, relaxed in RPBE in VASP, with its vibrations, 3 runs (2 to 4 atoms): 90 to 153 s each on 16 vCPUs (AMD EPYC).", "a reference gas, relaxed in r²SCAN+rVV10 in VASP, with its vibrations, 3 runs (2 to 4 atoms): 446 to 859 s each on 16 vCPUs (AMD EPYC).", "single points in r²SCAN and r²SCAN+rVV10 in VASP, with Bader charges by critic2, and r²SCAN's levels on the fine mesh, 11 runs (95 to 97 atoms): 1,627 to 4,946 s each on 32 vCPUs (AMD EPYC, Intel Xeon).", "a PBEsol single point in VASP, on the coarse mesh, 11 runs (95 to 97 atoms): 329 to 617 s each on 16 vCPUs (AMD EPYC, Intel Xeon).", "a RPBE single point in VASP, on the coarse mesh, 11 runs (95 to 97 atoms): 422 to 801 s each on 16 vCPUs (AMD EPYC, Intel Xeon).", "a search for forms and paths with the learned potential PET-MAD-S 1.6, which only proposes structures (97 atoms): 1,055 s on 8 vCPUs (Intel Xeon).", "a search for forms and paths with the learned potential PET-OMat-S 1.0, which only proposes structures (97 atoms): 645 s on 8 vCPUs (AMD EPYC).", "the choice of the next runs, with any further paths from the learned potential PET-MAD-S 1.6, 8 runs: 2 to 213 s each on 4 vCPUs (AMD EPYC, Intel Xeon).", "a r²SCAN single point in VASP, to screen a proposed structure, 53 runs (95 to 97 atoms): 288 to 1,178 s each on 16 vCPUs (AMD EPYC, Intel Xeon).", "a r²SCAN relaxation in VASP, with the guest's force constants, 7 runs (96 to 97 atoms): 900 to 7,212 s each on 32 vCPUs (AMD EPYC, Intel Xeon).", "a r²SCAN search for a saddle in VASP, with the guest's force constants and a descent to its ends, 5 runs (97 atoms): 468 to 6,915 s each on 32 vCPUs (AMD EPYC, Intel Xeon).", "a r²SCAN search for a saddle in VASP, from an elastic band, with the guest's force constants and a descent to its ends (97 atoms): 8,432 s on 32 vCPUs (AMD EPYC).", "PBEsol single points in VASP, with and without spin, 4 runs (96 to 97 atoms): 935 to 1,088 s each on 16 vCPUs (AMD EPYC).", "a search for single sites' forms with the learned potential PET-MAD-S 1.6, which only proposes structures, 2 runs (95 atoms): 163 to 310 s each on 4 vCPUs (AMD EPYC).", "a search for single sites' forms with the learned potential PET-OMat-S 1.0, which only proposes structures, 2 runs (95 atoms): 153 to 224 s each on 4 vCPUs (AMD EPYC).", "a r²SCAN relaxation in VASP, 2 runs (95 atoms): 719 to 794 s each on 32 vCPUs (AMD EPYC, Intel Xeon).", "a search for the guest's forms at a vacancy with the learned potential PET-MAD-S 1.6, which only proposes structures, 4 runs (96 atoms): 99 to 263 s each on 8 vCPUs (AMD EPYC, Intel Xeon).", "a search for the guest's forms at a vacancy with the learned potential PET-OMat-S 1.0, which only proposes structures, 2 runs (96 atoms): 78 to 87 s each on 8 vCPUs (AMD EPYC, Intel Xeon)."]}